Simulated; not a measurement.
{"formula": "TlPTeO5", "space_group": "P-1", "property": "orbital make-up of the electronic states", "method": {"name": "r²SCAN, with Löwdin's projections of the states", "program": "our DFT code", "known_error": "In our tests on 61 crystals, our DFT code and VASP agreed within 0.05 eV on a centre and 1 point on a share nine times in ten, but another choice of orbitals often changes a share by 10 to 60% of itself, and typically moves a centre by 0.1 eV, or by 0.3 for an early metal's d and 0.7 for a metal's p."}, "notes": ["Our DFT code projects the states on free atoms' orbitals, made orthogonal by Löwdin's method, and our own script averages over energy, so counts and shares are approximate.", "A shell's centre is the mean energy of the middle 80% of its filled states, over all its element's atoms, and its marks are the means around their 10% and 90% points. Its count includes its share of the bonds, so a formally empty shell has one too.", "What a shell has below the lowest energy that is counted, as in the 2s bands of N, O and F, is left out, so its count can be short.", "Energies are from the valence-band top, and states are counted down to −12 eV, or −17 for Tl 6s and Te 5s. A shell may have gaps between its marks, so its centre is a mean and needn't be a level. Weight in a distant band can pull a mark far out, and the centre too.", "The shares of the highest filled and the lowest empty state are means over any states that are degenerate with them. Those within 0.3 eV can differ, since a flatter band nearby can outweigh that state.", "The rest of the states lies in shells that aren't named, such as most elements' outer s, or in no orbital, as between the atoms.", "These states are calculated without spin–orbit coupling, which would split Te 5p and Tl 6p.", "The remaining notes are on the crystal's structure and ground state.", "The gap in r²SCAN is typically 20 to 30% too narrow, by our tests."], "values": {"filled_shells": {"Tl 6s": {"electrons_per_atom": 1.9, "centre_eV": -2.21, "lower_mark_eV": -4.9, "upper_mark_eV": -0.2}, "Tl 6p": {"electrons_per_atom": 0.5, "centre_eV": -2.98, "lower_mark_eV": -5.8, "upper_mark_eV": -0.6}, "P 3p": {"electrons_per_atom": 1.1, "centre_eV": -5.37, "lower_mark_eV": -7.8, "upper_mark_eV": -2.7}, "Te 5s": {"electrons_per_atom": 1.5, "centre_eV": -8.53, "lower_mark_eV": -12.0, "upper_mark_eV": -0.8}, "Te 5p": {"electrons_per_atom": 1.9, "centre_eV": -4.86, "lower_mark_eV": -8.3, "upper_mark_eV": -0.9}, "O 2p": {"electrons_per_atom": 5.0, "centre_eV": -3.11, "lower_mark_eV": -7.0, "upper_mark_eV": -0.9}}, "shares_within_0.3_eV_of_the_valence_band_top_percent": {"O 2p": 61, "Tl 6s": 28, "Tl 6p": 3, "Te 5p": 3, "Te 5s": 2, "P 3p": 1, "the rest": 2}, "shares_within_0.3_eV_of_the_conduction_band_bottom_percent": {"Tl 6p": 35, "Te 5p": 27, "O 2p": 14, "Te 5s": 6, "P 3p": 3, "Tl 6s": 1, "the rest": 15}, "shares_of_the_highest_filled_state_percent": {"O 2p": 62, "Tl 6s": 31, "Tl 6p": 2, "Te 5p": 1, "Te 5s": 1, "the rest": 2}, "shares_of_the_lowest_empty_state_percent": {"Tl 6p": 31, "Te 5p": 28, "O 2p": 15, "Te 5s": 7, "P 3p": 4, "Tl 6s": 1, "the rest": 15}}, "structure": {"cell": {"a": 6.541, "b": 6.898, "c": 7.413, "alpha": 115.97, "beta": 101.5, "gamma": 106.4}, "sites": [["Tl", "2i", 0.1489, 0.3199, 0.332], ["P", "2i", 0.1453, 0.3304, 0.8179], ["Te", "2i", 0.433, 0.8506, 0.245], ["O", "2i", 0.0912, 0.8155, 0.1949], ["O", "2i", 0.1424, 0.4873, 0.7274], ["O", "2i", 0.2366, 0.1434, 0.7039], ["O", "2i", 0.3037, 0.4838, 0.0655], ["O", "2i", 0.4343, 0.8003, 0.4775]], "relaxed_in": "r²SCAN", "starting_structure": "a guess, made by putting other elements into another crystal's structure, and relaxing or resizing it with learned potentials"}, "ground_state": {"method": "r²SCAN", "program": "our DFT code", "energy_above_hull_meV_per_atom": 0, "magnetic_order": "none"}, "run_times": {"this_property": ["Our DFT code, r²SCAN single point with density of states (16 atoms, 100 k-points, 900-point k-mesh for the density of states): 48 s on 16 vCPUs (AMD EPYC)."]}}